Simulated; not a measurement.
{"formula": "Fr2SeCl6", "space_group": "Fm-3m", "property": "band gap", "method": {"name": "HSE06, without phonons or spin–orbit coupling, but for the values that name the coupling", "program": "dft", "known_error": "In our tests on 150 semiconductors to which it gave 1 to 4 eV, HSE06 missed the measured gap by 0.3 eV on average, and was up to about 1 eV too narrow in ionic ones."}, "notes": ["The change that spin–orbit coupling makes to the gap is from HSE06 made self-consistent with it.", "The remaining notes are on the crystal's structure and ground state.", "Nearly all the compounds of Fr from which the hull is built are copies of like elements' compounds, so a missing competing phase is likelier than usual."], "structure": {"cell": {"a": 10.36}, "sites": [["Fr", "8c", 0.25, 0.25, 0.25], ["Se", "4a", 0, 0, 0], ["Cl", "24e", 0.2341, 0, 0]], "relaxed_in": "r²SCAN+rVV10", "starting_structure": "a guess, made by putting other elements into another crystal's structure, with its cell estimated from like compounds, by learned potentials and a fit to DFT's volumes"}, "values": {"band_gap_eV": 3.36, "gap_type": "indirect", "valence_top_at": "W", "conduction_bottom_at": "L", "least_direct_gap_eV": 3.55, "least_direct_gap_at": "L", "band_gap_with_spin_orbit_eV": 3.34, "least_direct_gap_with_spin_orbit_eV": 3.53}, "ground_state": {"method": "r²SCAN+rVV10", "program": "dft", "energy_above_hull_meV_per_atom": 0, "band_gap_eV": 2.78, "band_gap_with_spin_orbit_eV": 2.75, "magnetic_order": "none"}, "run_times": {"this_property": ["HSE06 single point (9 atoms, 4×4×4 k-mesh): 7 s on 16 vCPUs (AMD EPYC).", "HSE06 single point with band energies (9 atoms, 16 k-points, bands at 2 k-points): 5 s on 16 vCPUs (AMD EPYC).", "HSE06+SOC single point with band energies (9 atoms, 16 k-points, bands at 2 k-points): 3.6 min on 32 vCPUs (Intel Xeon).", "Together these used 2.0 vCPU-hours."]}}